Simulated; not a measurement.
{"subject": "Diffusion of the Si vacancy along the coincidence interface of Si-terminated CoSi2(111) with β-Si3N4(0001)", "series": ["Vacancies, alone or with a guest, diffusing along the coincidence interface of Si-terminated CoSi2(111) with β-Si3N4(0001), in which the moving element changes", "Diffusion of the Si vacancy along interfaces of CoSi2 (fluorite), in which the liner or cap changes"], "method": "Plane-wave PAW r²SCAN, at a cutoff of 510 eV, with no spin–orbit coupling, zero-point energy, tunnelling or entropy. The periodic cell has 116 sites and one defect, 7.5 Å from its images. Its size is fixed, as are the atoms at its second interface, 15.3 Å away through the CoSi2 and 12.0 Å on the other side. The perfect crystal's cell has 96 sites, and meshes that are about as dense. A learned potential proposed the defect's forms and the hops between them, some of several atoms at once, from 4.5 Å into the CoSi2, where heights are negative, to 1.0 Å beyond the interface. Any Si site of the Si3N4 in that zone counted as the wire's do. An optimiser of ours then relaxed on r²SCAN's forces the forms that might be lowest, and the forms and saddles of the lowest routes, aiming at 0.03 eV/Å, on 6 k-points and with a Gaussian smearing of 0.25 eV. Those runs had no spin. Hops in which atoms pass from site to site in a ring round the cell, or that take an antisite about half its width from the rest of the defect, were left out. Each relaxed hop was traced from end to end, in steps that move no atom by more than about 1 Å, so a short one may have no points but its ends and its top. No frequencies were calculated. Each energy is a single point on 42 k-points, with a search for lower electronic states, extrapolated from a smearing of 0.15 eV. There the program solves a few k-points and interpolates to the rest, and the search's trials take a coarser mesh. The other methods are such single points on r²SCAN's deciding structures, on 42 k-points, scaled to their own volume of CoSi2: PBEsol (480 eV, lengths × 0.9993) and RPBE (480 eV, lengths × 1.0144). Lengths, charges and moments are r²SCAN's. A route is a chain of hops that carries the defect on without end, at least partly along the named direction, and its migration barrier is its highest point over that defect's lowest form. Either element could hop into the vacancy, making antisites near it (up to three in the search's starts), so the defect is any such group that lacks one Si atom, and it travels whole. Routes that need a second vacancy are left out. The clean interface has the crystal's composition, and a strongly bound defect may mean that a real one doesn't. Each migration barrier counts from the lowest state in its own cell, so where the interface binds the mover it can have a higher one than the crystal and still carry more.", "known_errors": "In random cases without a gap, a second search, twice as hard and on another potential, changed the easiest direction's value by 0.03 eV on average (2% of the mean value), and by over 0.1 eV in 4 of 32, and the other direction's by 0.02 eV on average (1% of the mean value), and by over 0.1 eV in 3 of 32. In tests, mostly of metals' grain boundaries, a new search in a cell of about twice the area changed the easiest direction's value by 0.15 eV on average (8% of the mean value), and by over 0.1 eV in 7 of 12, and the other direction's by 0.13 eV on average (6% of the mean value), and by over 0.1 eV in 3 of 11. One ordered boundary or interface at 0 K isn't a real one, which is more disordered and has many routes. ", "lab_check": "This sort missed its lab check, of activation energies along wires' interfaces. Differences between liners or caps were off by 0.39 eV, or 128% of their measured size. Real liners and caps are often amorphous, and ours are crystals.", "clean_interface": {"method": "r²SCAN", "surface_cells_of_wire_and_partner": [4, 1], "angle_between_their_shortest_lattice_vectors_deg": 0.0, "wire_strain_percent": 0, "partner_principal_strains_percent": [-1.2, -1.2], "wire_thickness_A": 15.3, "partner_thickness_A": 11.9, "wire_atoms_in_a_full_layer": 12, "wire_atoms_added_at_the_interface": 0, "wires_outer_layers": [{"atoms": 12, "spacing_from_the_partners_first_layer_A": 2.38}], "pairs_across_the_interface": {"Co-N": {"shortest_A": 2.93}, "Co-Si": {"shortest_A": 2.3, "within_2.84_A": {"pairs_per_nm2": 6.1, "mean_A": 2.3}}, "Si-N": {"shortest_A": 1.77, "within_2.18_A": {"pairs_per_nm2": 8.2, "mean_A": 1.8}}, "Si-Si": {"shortest_A": 2.6, "within_2.66_A": {"pairs_per_nm2": 6.1, "mean_A": 2.6}}}, "a_layer_of_the_wire": "It has 3 planes, over which its values are means. The outermost plane is 1.64 Å from the partner's first layer.", "work_of_parting_one_layer_within_the_wire_J_m2": 3.13, "found_by": "learned potentials' searches over translations and the number of the wire's formula units, with the lowest forms relaxed in r²SCAN. The orientation and termination were chosen, and the interface was kept sharp."}, "doubts": ["Some of these results are doubtful; see the notes after them."], "in_the_perfect_crystal": [{"defect": "the Si vacancy", "searched": {"PET-MAD": {"starts": 70, "forms": 35, "paths": 66}, "r²SCAN": {"forms": 8, "paths": 1, "further_tops_looked_at": 3}}, "forms": [{"form": "A", "emptiest_Si_site_before_it_was_emptied": {"neighbours_A": {"Co": [2.3, 2.3, 2.3, 2.3], "Si": [2.66, 2.66, 2.66, 2.66, 2.66, 2.66]}, "next_atom_beyond_those_A": 3.76, "Voronoi_volume_A3": 13.5}, "nearest_atom_to_that_site_now_A": 2.15, "over_the_lowest_form_eV": {"r²SCAN": 0.0}}, {"form": "B", "antisites": ["Co on Si, 2.3 Å from the empty site"], "element_of_the_empty_site": "Co", "emptiest_Co_site_before_it_was_emptied": {"neighbours_A": {"Si": [2.3, 2.3, 2.3, 2.3, 2.3, 2.3, 2.3, 2.3]}, "next_atom_beyond_those_A": 3.76, "Voronoi_volume_A3": 10.6}, "nearest_atom_to_that_site_now_A": 2.14, "over_the_lowest_form_eV": {"r²SCAN": 0.69}}, {"form": "C", "atoms_between_sites": ["Co"], "element_of_the_empty_site": "Co", "emptiest_Co_site_before_it_was_emptied": {"neighbours_A": {"Si": [2.3, 2.3, 2.3, 2.3, 2.3, 2.3, 2.3, 2.3]}, "next_atom_beyond_those_A": 3.76, "Voronoi_volume_A3": 10.6}, "nearest_atom_to_that_site_now_A": 2.27, "host_atoms_well_off_their_sites": 1, "over_the_lowest_form_eV": {"r²SCAN": 0.75}}, {"form": "D", "antisites": ["Co on Si, 4.4 Å from the empty site"], "element_of_the_empty_site": "Co", "emptiest_Co_site_before_it_was_emptied": {"neighbours_A": {"Si": [2.3, 2.3, 2.3, 2.3, 2.3, 2.3, 2.3, 2.3]}, "next_atom_beyond_those_A": 3.76, "Voronoi_volume_A3": 10.6}, "nearest_atom_to_that_site_now_A": 2.28, "over_the_lowest_form_eV": {"r²SCAN": 0.75}}, {"form": "E", "atoms_between_sites": ["Co"], "element_of_the_empty_site": "Co", "emptiest_Co_site_before_it_was_emptied": {"neighbours_A": {"Si": [2.3, 2.3, 2.3, 2.3, 2.3, 2.3, 2.3, 2.3]}, "next_atom_beyond_those_A": 3.76, "Voronoi_volume_A3": 10.6}, "nearest_atom_to_that_site_now_A": 2.23, "host_atoms_well_off_their_sites": 1, "over_the_lowest_form_eV": {"r²SCAN": 1.16}}, {"form": "F", "antisites": ["Co on Si, 4.6 Å from the empty site", "Si on Co, 2.3 Å from the empty site"], "element_of_the_empty_site": "Si", "emptiest_Si_site_before_it_was_emptied": {"neighbours_A": {"Co": [2.3, 2.3, 2.3, 2.3], "Si": [2.66, 2.66, 2.66, 2.66, 2.66, 2.66]}, "next_atom_beyond_those_A": 3.76, "Voronoi_volume_A3": 13.5}, "nearest_atom_to_that_site_now_A": 1.99, "over_the_lowest_form_eV": {"r²SCAN": 1.93}}, {"form": "G", "emptiest_Si_site_before_it_was_emptied": {"neighbours_A": {"Co": [2.3, 2.3, 2.3, 2.3], "Si": [2.66, 2.66, 2.66, 2.66, 2.66, 2.66]}, "next_atom_beyond_those_A": 3.76, "Voronoi_volume_A3": 13.5}, "nearest_atom_to_that_site_now_A": 2.07, "host_atoms_well_off_their_sites": 1, "over_the_lowest_form_eV": {"r²SCAN": 2.36}}, {"form": "H", "antisites": ["Co on Si, 3.8 Å from the empty site", "Si on Co, 4.4 Å from the empty site"], "element_of_the_empty_site": "Si", "emptiest_Si_site_before_it_was_emptied": {"neighbours_A": {"Co": [2.3, 2.3, 2.3, 2.3], "Si": [2.66, 2.66, 2.66, 2.66, 2.66, 2.66]}, "next_atom_beyond_those_A": 3.76, "Voronoi_volume_A3": 13.5}, "nearest_atom_to_that_site_now_A": 2.13, "over_the_lowest_form_eV": {"r²SCAN": 2.61}}], "main_hops": [{"hop": 1, "between_forms": ["A", "A"], "atoms_that_move_A": [["Si", 2.74]], "Si_at_the_top": {"neighbours_A": {"Co": [2.1, 2.1]}, "next_atom_beyond_those_A": 2.74, "Voronoi_volume_A3": 15.8, "Bader_charge_e": 0.88}, "top_over_its_two_ends_eV": {"r²SCAN": [1.91, 1.91]}, "top_over_the_lowest_form_eV": {"r²SCAN": 1.91}}], "lowest_route_in_any_direction": {"hops_in_a_repeat": 2, "repeat_A": 3.76, "highest_hop": 1, "migration_barrier_eV": {"r²SCAN": 1.91, "PBEsol": 1.73, "RPBE": 1.64}}}], "at_the_interface": [{"defect": "the Si vacancy", "searched": {"PET-MAD": {"starts": 591, "forms": 267, "paths": 405}, "r²SCAN": {"forms": 13, "paths": 10, "further_tops_looked_at": 11}}, "forms": [{"form": "A", "emptiest_Si_site_before_it_was_emptied": {"height_A": -3.93, "neighbours_A": {"Co": [2.26, 2.28, 2.28, 2.28], "Si": [2.62, 2.62, 2.62, 2.7, 2.7, 2.7]}, "next_atom_beyond_those_A": 3.69, "Voronoi_volume_A3": 13.3}, "nearest_atom_to_that_site_now_A": 2.0, "over_the_lowest_form_eV": {"r²SCAN": 0.0}}, {"form": "B", "emptiest_Si_site_before_it_was_emptied": {"height_A": -2.34, "neighbours_A": {"Co": [2.26, 2.27, 2.28, 2.42], "Si": [2.45, 2.51, 2.55, 2.7, 2.73]}, "next_atom_beyond_those_A": 2.97, "Voronoi_volume_A3": 13.2}, "nearest_atom_to_that_site_now_A": 2.13, "over_the_lowest_form_eV": {"r²SCAN": 0.06}}, {"form": "C", "emptiest_Si_site_before_it_was_emptied": {"height_A": -1.09, "neighbours_A": {"N": [1.86], "Co": [2.24, 2.24, 2.24], "Si": [2.51, 2.51, 2.51, 2.6, 2.6, 2.6]}, "next_atom_beyond_those_A": 3.46, "Voronoi_volume_A3": 11.5}, "nearest_atom_to_that_site_now_A": 1.89, "over_the_lowest_form_eV": {"r²SCAN": 0.11}}, {"form": "D", "emptiest_Si_site_before_it_was_emptied": {"height_A": -1.09, "neighbours_A": {"N": [1.86], "Co": [2.24, 2.24, 2.24], "Si": [2.51, 2.51, 2.51, 2.6, 2.6, 2.6]}, "next_atom_beyond_those_A": 3.46, "Voronoi_volume_A3": 11.5}, "nearest_atom_to_that_site_now_A": 1.89, "over_the_lowest_form_eV": {"r²SCAN": 0.11}}, {"form": "E", "atoms_between_sites": ["Co"], "element_of_the_empty_site": "Co", "emptiest_Co_site_before_it_was_emptied": {"height_A": -1.67, "neighbours_A": {"Si": [2.26, 2.28, 2.28, 2.28, 2.37, 2.37, 2.37]}, "next_atom_beyond_those_A": 3.47, "Voronoi_volume_A3": 12.5}, "nearest_atom_to_that_site_now_A": 2.18, "host_atoms_well_off_their_sites": 1, "over_the_lowest_form_eV": {"r²SCAN": 0.13}}, {"form": "F", "antisites": ["Co on Si, 2.3 Å from the empty site"], "element_of_the_empty_site": "Co", "emptiest_Co_site_before_it_was_emptied": {"height_A": -1.67, "neighbours_A": {"Si": [2.26, 2.28, 2.28, 2.28, 2.37, 2.37, 2.37]}, "next_atom_beyond_those_A": 3.47, "Voronoi_volume_A3": 12.5}, "nearest_atom_to_that_site_now_A": 2.07, "over_the_lowest_form_eV": {"r²SCAN": 0.19}}, {"form": "G", "emptiest_Si_site_before_it_was_emptied": {"height_A": -2.34, "neighbours_A": {"Co": [2.26, 2.27, 2.28, 2.42], "Si": [2.45, 2.51, 2.55, 2.7, 2.73]}, "next_atom_beyond_those_A": 2.97, "Voronoi_volume_A3": 13.2}, "nearest_atom_to_that_site_now_A": 1.61, "host_atoms_well_off_their_sites": 2, "over_the_lowest_form_eV": {"r²SCAN": 0.51}}, {"form": "H", "atoms_between_sites": ["Co"], "element_of_the_empty_site": "Co", "emptiest_Co_site_before_it_was_emptied": {"height_A": -1.49, "neighbours_A": {"Si": [2.24, 2.24, 2.27, 2.3, 2.3, 2.35, 2.36, 2.42]}, "next_atom_beyond_those_A": 2.93, "Voronoi_volume_A3": 10.7}, "nearest_atom_to_that_site_now_A": 1.34, "host_atoms_well_off_their_sites": 1, "over_the_lowest_form_eV": {"r²SCAN": 0.59}}, {"form": "I", "emptiest_Si_site_before_it_was_emptied": {"height_A": -3.93, "neighbours_A": {"Co": [2.26, 2.28, 2.28, 2.28], "Si": [2.62, 2.62, 2.62, 2.7, 2.7, 2.7]}, "next_atom_beyond_those_A": 3.69, "Voronoi_volume_A3": 13.3}, "nearest_atom_to_that_site_now_A": 2.14, "host_atoms_well_off_their_sites": 1, "over_the_lowest_form_eV": {"r²SCAN": 0.7}}], "main_hops": [{"hop": 1, "between_forms": ["B", "D"], "atoms_that_move_A": [["Si", 2.37]], "Si_at_the_top": {"height_A": -1.83, "neighbours_A": {"Co": [2.09, 2.11]}, "next_atom_beyond_those_A": 2.55, "Voronoi_volume_A3": 14.3, "Bader_charge_e": 0.74, "moment_muB": 0.0}, "top_over_its_two_ends_eV": {"r²SCAN": [1.2, 1.15]}, "top_over_the_lowest_form_eV": {"r²SCAN": 1.26}}, {"hop": 2, "between_forms": ["D", "B"], "atoms_that_move_A": [["Si", 2.37]], "Si_at_the_top": {"height_A": -1.83, "neighbours_A": {"Co": [2.09, 2.1]}, "next_atom_beyond_those_A": 2.56, "Voronoi_volume_A3": 14.3, "Bader_charge_e": 0.76}, "top_over_its_two_ends_eV": {"r²SCAN": [1.16, 1.2]}, "top_over_the_lowest_form_eV": {"r²SCAN": 1.26}}, {"hop": 3, "between_forms": ["A", "B"], "atoms_that_move_A": [["Si", 2.74]], "Si_at_the_top": {"height_A": -3.21, "neighbours_A": {"Co": [2.12, 2.13]}, "next_atom_beyond_those_A": 2.61, "Voronoi_volume_A3": 15.8, "Bader_charge_e": 0.77}, "top_over_its_two_ends_eV": {"r²SCAN": [1.42, 1.36]}, "top_over_the_lowest_form_eV": {"r²SCAN": 1.42}}], "lowest_route_along_[-101]": {"hops_in_a_repeat": 4, "repeat_A": {"[-101]": 3.76, "[1-21]": 6.51}, "highest_hop": 3, "migration_barrier_eV": {"r²SCAN": 1.42, "PBEsol": 1.26, "RPBE": 1.23}}, "lowest_route_along_[1-21]": {"hops_in_a_repeat": 4, "repeat_A": {"[-101]": 3.76, "[1-21]": 6.51}, "highest_hop": 3, "migration_barrier_eV": {"r²SCAN": 1.42, "PBEsol": 1.26, "RPBE": 1.23}}}], "result": {"in the perfect crystal": {"migration_barrier_eV": {"r²SCAN": 1.91, "PBEsol": 1.73, "RPBE": 1.64}}, "along [-101]": {"migration_barrier_eV": {"r²SCAN": 1.42, "PBEsol": 1.26, "RPBE": 1.23}}, "along [1-21]": {"migration_barrier_eV": {"r²SCAN": 1.42, "PBEsol": 1.26, "RPBE": 1.23}}, "segregation_energy_eV_negative_if_bound": {"r²SCAN": -0.47, "PBEsol": -0.47, "RPBE": -0.39}, "easiest_top_over_the_lowest_state_in_the_perfect_crystal_eV": {"r²SCAN": 0.95, "PBEsol": 0.8, "RPBE": 0.84}, "easiest_direction_less_the_perfect_crystal_eV": {"r²SCAN": -0.49, "PBEsol": -0.47, "RPBE": -0.41}, "agreement": "The methods agree on the sign. In r²SCAN, PBEsol and RPBE the migration barrier is lower along the interface. They span 0.08 eV, or 16% of the largest.", "with_the_segregation_energy_counted": {"about": "That difference plus the segregation energy is the change in the activation energy of the flux that this defect carries, while it's dilute and in equilibrium with the perfect crystal. A strongly bound one soon fills its sites, and then gains less. Another defect may carry more.", "easiest_direction_less_the_perfect_crystal_eV": {"r²SCAN": -0.96, "PBEsol": -0.93, "RPBE": -0.8}, "agreement": "The methods agree on the sign. In r²SCAN, PBEsol and RPBE that flux has a lower activation energy along the interface. They span 0.16 eV, or 17% of the largest."}, "log10_rates": {"about": "The common logarithm of (kT/h) exp(−E/kT), per second, with that migration barrier as E. The prefactor is assumed, and entropies and correlation are left out, so it may be off by a few powers of ten. It's for a defect that is already there.", "at_100_C": {"easiest direction": {"r²SCAN": -6.3, "PBEsol": -4.1, "RPBE": -3.7, "spread": 2.6}, "perfect crystal": {"r²SCAN": -12.9, "PBEsol": -10.5, "RPBE": -9.3, "spread": 3.6}}, "at_400_C": {"easiest direction": {"r²SCAN": 2.5, "PBEsol": 3.7, "RPBE": 3.9, "spread": 1.4}, "perfect crystal": {"r²SCAN": -1.2, "PBEsol": 0.2, "RPBE": 0.9, "spread": 2.1}}}}, "structures": {"of": "the Si vacancy, at the interface, relaxed in r²SCAN", "cell_A": [[7.5171, 0.0, 0.0], [-3.7586, 6.51, 0.0], [3.7586, -2.17, 27.2728]], "interface_at_z_A": 13.64, "symbols": "Co Co Co Co N N N N N N N N Si Si Si Si Si Si Si Si Si Si Si Si Si Si Co Co Co Co Co Co Co Co Co Co Co Co Co Co Co Co N N N N N N N N N N N N N N N N N N N N N N N N Si Si Si Si Si Si Si Si Si Si Si Si Si Si Si Si Si Si Si Si Si Si Si Si Si Si Si Si Si Si Si Si Si Si Si Si Si Si Si Si Si Si Si Si Si Si Si Si Si", "lowest_form_A": [[-0.0, 4.34, 27.21], [9.51, 0.84, 27.04], [7.25, -2.15, 27.04], [5.78, 1.31, 27.04], [-0.0, 4.34, 23.22], [6.12, 1.93, 23.26], [2.78, 4.34, 23.26], [2.37, 0.25, 23.26], [3.76, 2.17, 24.77], [8.94, -1.88, 24.66], [8.43, 2.18, 24.66], [5.17, -0.29, 24.66], [5.54, -0.91, 26.28], [3.76, 2.17, 26.64], [9.3, -1.26, 26.28], [7.71, 2.17, 26.28], [0.17, 2.18, 0.62], [-1.96, 5.28, 0.62], [3.76, 2.17, 0.52], [1.78, 5.57, 0.62], [7.67, 2.65, 23.22], [5.14, -1.19, 23.22], [9.73, -1.46, 23.22], [3.59, 3.98, 24.78], [2.27, 1.12, 24.78], [5.4, 1.41, 24.78], [-1.9, 5.38, 2.88], [0.05, 2.18, 2.88], [1.84, 5.46, 2.88], [3.76, 2.17, 2.87], [-0.01, 4.34, 6.03], [1.87, 1.08, 5.94], [3.75, 4.34, 5.94], [5.64, 1.08, 5.94], [1.92, 3.27, 9.07], [3.72, 0.04, 9.07], [5.61, 3.21, 9.08], [7.51, 0.0, 9.04], [3.75, 2.18, 11.71], [5.52, -0.85, 12.15], [0.26, 2.15, 12.15], [5.48, 5.2, 12.15], [-0.01, 4.34, 14.4], [6.06, 1.9, 14.5], [2.84, 4.3, 14.5], [2.36, 0.31, 14.5], [3.75, 2.17, 15.97], [5.15, 4.6, 15.91], [0.95, 2.16, 15.91], [5.16, -0.25, 15.91], [-0.0, 4.34, 17.37], [6.13, 1.93, 17.4], [2.77, 4.35, 17.4], [2.35, 0.23, 17.4], [3.75, 2.17, 18.88], [5.13, 4.58, 18.84], [0.98, 2.15, 18.84], [5.15, -0.22, 18.84], [-0.0, 4.34, 20.3], [6.14, 1.94, 20.33], [2.76, 4.36, 20.33], [2.36, 0.22, 20.33], [3.76, 2.17, 21.81], [5.13, 4.58, 21.77], [0.98, 2.15, 21.77], [5.16, -0.23, 21.77], [3.7, 0.02, 2.11], [1.92, 3.29, 2.11], [7.51, 0.0, 2.2], [5.64, 3.2, 2.11], [1.89, 1.06, 3.66], [-0.0, 4.34, 3.69], [5.65, 1.11, 3.66], [3.73, 4.34, 3.66], [1.86, 5.42, 5.19], [3.75, 2.17, 5.19], [-1.88, 5.42, 5.19], [0.0, 2.18, 5.19], [3.75, 0.02, 6.75], [1.89, 3.25, 6.75], [7.51, 0.0, 6.74], [5.62, 3.24, 6.75], [3.77, 4.34, 8.23], [5.62, 1.07, 8.23], [-0.01, 4.34, 8.32], [1.86, 1.1, 8.23], [1.88, 5.48, 9.8], [-1.92, 5.41, 9.8], [0.04, 2.15, 9.8], [5.76, 3.12, 11.3], [7.51, 0.0, 11.41], [1.92, 3.44, 11.3], [3.58, -0.04, 11.3], [3.58, 4.25, 12.88], [5.63, 1.28, 12.88], [-0.01, 4.34, 12.55], [2.04, 0.98, 12.88], [0.14, 2.52, 14.4], [5.26, -1.13, 14.4], [5.86, 5.12, 14.4], [3.6, 3.86, 15.96], [2.36, 1.19, 15.95], [5.3, 1.46, 15.95], [0.18, 2.64, 17.38], [5.14, -1.16, 17.38], [5.95, 5.03, 17.38], [3.56, 3.87, 18.87], [2.38, 1.15, 18.87], [5.33, 1.49, 18.87], [7.71, 2.64, 20.31], [5.13, -1.14, 20.31], [9.7, -1.49, 20.31], [3.57, 3.87, 21.79], [2.38, 1.16, 21.79], [5.32, 1.48, 21.79]], "top_of_the_easiest_route_A": [[-0.0, 4.34, 27.21], [9.51, 0.84, 27.04], [7.25, -2.15, 27.04], [5.78, 1.31, 27.04], [-0.0, 4.34, 23.22], [6.12, 1.93, 23.26], [2.78, 4.34, 23.26], [2.37, 0.25, 23.26], [3.76, 2.17, 24.77], [8.94, -1.88, 24.66], [8.43, 2.18, 24.66], [5.17, -0.29, 24.66], [5.54, -0.91, 26.28], [3.76, 2.17, 26.64], [9.3, -1.26, 26.28], [7.71, 2.17, 26.28], [0.17, 2.18, 0.62], [-1.96, 5.28, 0.62], [3.76, 2.17, 0.52], [1.78, 5.57, 0.62], [7.67, 2.65, 23.22], [5.14, -1.19, 23.22], [9.73, -1.46, 23.22], [3.59, 3.98, 24.78], [2.27, 1.12, 24.78], [5.4, 1.41, 24.78], [-1.87, 5.4, 2.9], [0.06, 2.21, 2.9], [1.83, 5.47, 2.89], [3.76, 2.19, 2.86], [0.01, 4.37, 6.18], [1.9, 1.13, 5.99], [3.76, 4.39, 5.89], [5.64, 1.1, 5.91], [2.24, 3.38, 9.16], [3.9, 0.23, 9.18], [6.03, 3.47, 8.72], [7.66, 0.14, 8.98], [3.56, 2.14, 11.8], [5.55, -0.81, 12.17], [0.44, 2.11, 12.14], [5.44, 5.08, 12.1], [0.01, 4.3, 14.38], [6.06, 1.91, 14.45], [2.82, 4.3, 14.54], [2.32, 0.18, 14.54], [3.73, 2.12, 15.94], [5.14, 4.51, 15.93], [0.95, 2.12, 15.9], [5.15, -0.26, 15.9], [-0.0, 4.32, 17.35], [6.12, 1.91, 17.38], [2.77, 4.33, 17.41], [2.34, 0.19, 17.41], [3.75, 2.15, 18.86], [5.12, 4.55, 18.85], [0.98, 2.13, 18.84], [5.15, -0.24, 18.84], [-0.0, 4.33, 20.3], [6.14, 1.92, 20.32], [2.76, 4.34, 20.33], [2.35, 0.21, 20.33], [3.75, 2.16, 21.8], [5.13, 4.58, 21.78], [0.97, 2.15, 21.77], [5.16, -0.23, 21.77], [3.71, 0.03, 2.1], [1.92, 3.31, 2.1], [7.52, 0.02, 2.2], [5.66, 3.22, 2.11], [1.9, 1.08, 3.67], [0.0, 4.36, 3.74], [5.66, 1.13, 3.64], [3.73, 4.36, 3.62], [1.85, 5.44, 5.2], [3.75, 2.2, 5.15], [-1.84, 5.48, 5.2], [0.04, 2.21, 5.2], [3.8, 0.1, 6.81], [1.98, 3.3, 6.8], [7.53, 0.05, 6.69], [5.59, 3.26, 6.55], [3.96, 4.46, 8.17], [5.75, 1.23, 8.22], [0.39, 4.57, 8.42], [2.03, 1.25, 8.29], [2.06, 5.64, 9.85], [-1.79, 5.53, 9.78], [0.19, 2.28, 9.8], [4.79, 3.18, 10.43], [7.54, 0.03, 11.4], [1.92, 3.59, 11.33], [3.61, -0.08, 11.39], [3.55, 4.24, 12.95], [5.67, 1.42, 12.77], [-0.05, 4.26, 12.51], [1.97, 0.78, 12.95], [0.17, 2.48, 14.38], [5.24, -1.14, 14.39], [5.86, 5.0, 14.41], [3.58, 3.82, 15.98], [2.35, 1.13, 15.96], [5.3, 1.45, 15.91], [0.18, 2.61, 17.37], [5.13, -1.17, 17.37], [5.94, 4.99, 17.39], [3.55, 3.85, 18.87], [2.37, 1.12, 18.86], [5.32, 1.48, 18.85], [7.71, 2.63, 20.3], [5.13, -1.15, 20.3], [9.7, -1.5, 20.31], [3.57, 3.87, 21.8], [2.37, 1.15, 21.79], [5.32, 1.48, 21.79]]}, "notes_on_the_results": {"doubts": ["This cell is only 7.5 Å wide, so its energies depend on the coverage. "]}, "run_times": ["search for forms and paths on the learned potential PET-MAD, 2 runs (115 atoms): 3,106 to 3,349 s each on 16 vCPUs (AMD EPYC, Intel Xeon).", "r²SCAN relaxations of forms, paths and saddles in the DFT code, 28 runs (95 to 115 atoms): 108 to 5,180 s each on 8 vCPUs (AMD EPYC, Intel Xeon).", "search for forms and paths on the learned potential PET-MAD, 16 runs (95 to 115 atoms): 2 to 923 s each on 8 vCPUs (AMD EPYC, Intel Xeon).", "r²SCAN single point, with a search for lower electronic states, in the DFT code, 16 runs (95 to 116 atoms): 327 to 3,570 s each on 8 vCPUs (AMD EPYC, Intel Xeon).", "r²SCAN single point, with a search for lower electronic states, in the DFT code, in which at least one calculation stopped for want of memory, 7 runs (95 to 115 atoms): 444 to 3,556 s each on 8 vCPUs (AMD EPYC, Intel Xeon).", "r²SCAN single point, with a search for lower electronic states, in the DFT code, 3 runs (115 atoms): 868 to 2,018 s each on 16 vCPUs (Intel Xeon, Intel Xeon 6975P-C).", "PBEsol stresses of the perfect crystal, for its lattice, in the DFT code (3 atoms): 6 s on 16 vCPUs (AMD EPYC).", "PBEsol single point, with a search for lower electronic states, in the DFT code, 6 runs (95 to 116 atoms): 219 to 516 s each on 8 vCPUs (AMD EPYC).", "RPBE stresses of the perfect crystal, for its lattice, in the DFT code (3 atoms): 6 s on 16 vCPUs (AMD EPYC).", "RPBE single point, with a search for lower electronic states, in the DFT code, 6 runs (95 to 116 atoms): 174 to 463 s each on 8 vCPUs (AMD EPYC).", "r²SCAN single point, with a search for lower electronic states, in the DFT code, 4 runs (95 atoms): 28 to 41 s each on one H200."]}